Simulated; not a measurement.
{"property": "segregation of a dopant, solute or vacancy to a planar fault", "host": "RuAl", "host_structure": "B2", "fault": "antiphase boundary on (1 1 0), with a shift of 1/2[1 -1 1]", "guest": "Co on a site of Ru", "series": ["Guests on sites of Ru at the antiphase boundary on (1 1 0), with a shift of 1/2[1 -1 1] in B2 RuAl"], "definition": "A segregation energy is that of the cell with the guest at a site, less that with it at the reference, 11.6 Å from the fault's middle. A negative one means that the fault binds the guest. As the clean fault relaxed, its two sides moved 0.6 Å sideways from the ideal structure's.", "method": "r²SCAN, with plane waves and PAW, in a fixed periodic cell of 132 sites, in which the faults lie 23 Å apart and the guest 8.4 Å from its images. The learned potential PET-MAD, which knows no charge, relaxed 15 starts, with the guest or its neighbours pushed off each site. r²SCAN relaxed every atom, from each ideal site, keeping each start's symmetry. The plane waves faded out smoothly about a cutoff of 510 eV, with Gaussian smearing of 0.2 eV, and energies are taken to zero width. It was relaxed on 3×3×1 k-points, and its energy is on 9×8×2. The DFT code's search for lower electronic states ran on each final structure, on the coarser mesh, and included magnetic ones. PBEsol and RPBE repeated the main sites as single points on r²SCAN's structures, at 390 and 390 eV. The structures were scaled by 0.998 for PBEsol and 1.013 for RPBE, which brings the pure host to that functional's own volume. There is no spin–orbit coupling, and no vibration or temperature. Neighbours are listed out to 3.15 Å, or to 1.22 times the nearest one's distance if that is more.", "known_errors": "These segregation energies haven't been checked against measurements. Wider or longer cells, or denser k-meshes, moved the energies of ten substitutional solutes in nonmagnetic elemental metals by 0.005 eV (5%) on average, and at most by 0.02. Larger cells weren't tried in compounds. A search with three times the starts and no symmetry changed one of 13 cases drawn at random, none of them an interstitial, by over 0.01 eV. That was Ni in TiN, by 0.06, which can leave its site in several directions. A metal's expansion is an estimate, corrected by the finer mesh's stress and a guessed stiffness, and can differ by 0.05 Å from its relaxed structure's.", "doubts": ["Some of these results are doubtful; see the notes after them."], "segregation_energy_on_the_site_nearest_the_fault's_middle_eV": {"r2SCAN": 0.157, "PBEsol": 0.25, "RPBE": 0.234}, "agreement": "The methods agree on the sign. They span 0.093, or 44% of their mean size.", "lowest_site_near_the_fault": {"height_ang": -5.28, "segregation_energy_eV": {"r2SCAN": -0.032, "PBEsol": -0.02, "RPBE": -0.018}}, "sites": [{"height_ang": -0.97, "segregation_energy_eV": {"r2SCAN": 0.157, "PBEsol": 0.25, "RPBE": 0.234}, "r2SCAN": {"without_the_guest": {"neighbours_ang": "2 Al at 2.578, 2 Al at 2.598, 2 Ru at 2.627, 2 Al at 2.670, 1 Al at 2.761, 2 Ru at 2.983, 1 Ru at 3.026, 1 Ru at 3.058"}, "neighbours_ang": "2 Al at 2.571, 2 Al at 2.576, 1 Ru at 2.582, 1 Ru at 2.588, 2 Al at 2.649, 1 Al at 2.798, 2 Ru at 2.979, 1 Ru at 3.013, 1 Ru at 3.033", "move_off_the_site_ang": 0.02, "moment_muB": 1.34, "segregation_on_the_coarser_mesh_eV": 0.182}}, {"height_ang": -3.16, "segregation_energy_eV": {"r2SCAN": 0.038, "PBEsol": 0.044, "RPBE": 0.046}, "r2SCAN": {"without_the_guest": {"neighbours_ang": "2 Al at 2.525, 4 Al at 2.583, 2 Al at 2.588, 3 Ru at 2.983, 1 Ru at 2.998, 1 Ru at 3.026, 1 Ru at 3.058"}, "neighbours_ang": "2 Al at 2.498, 4 Al at 2.567, 2 Al at 2.572, 3 Ru at 2.957, 1 Ru at 2.964, 1 Ru at 3.013, 1 Ru at 3.026", "move_off_the_site_ang": 0.01, "moment_muB": 0.59, "segregation_on_the_coarser_mesh_eV": 0.066}}, {"height_ang": -5.28, "segregation_energy_eV": {"r2SCAN": -0.032, "PBEsol": -0.02, "RPBE": -0.018}, "r2SCAN": {"without_the_guest": {"neighbours_ang": "2 Al at 2.574, 4 Al at 2.580, 2 Al at 2.585, 3 Ru at 2.982, 2 Ru at 2.986, 1 Ru at 2.998"}, "neighbours_ang": "2 Al at 2.540, 2 Al at 2.552, 2 Al at 2.557, 2 Al at 2.563, 1 Ru at 2.952, 4 Ru at 2.962, 1 Ru at 2.966", "move_off_the_site_ang": 0.01, "moment_muB": 0.21, "segregation_on_the_coarser_mesh_eV": -0.02}}, {"height_ang": -9.5, "segregation_energy_eV": {"r2SCAN": -0.002}, "r2SCAN": {"without_the_guest": {"neighbours_ang": "8 Al at 2.584, 5 Ru at 2.982, 1 Ru at 2.985"}, "neighbours_ang": "2 Al at 2.550, 6 Al at 2.556, 3 Ru at 2.959, 3 Ru at 2.962", "move_off_the_site_ang": 0.01, "moment_muB": 0.39, "segregation_on_the_coarser_mesh_eV": 0.003}}, {"height_ang": -11.61, "role": "the reference", "stands_at_eV": 0.0, "r2SCAN": {"without_the_guest": {"neighbours_ang": "8 Al at 2.583, 6 Ru at 2.983"}, "neighbours_ang": "4 Al at 2.550, 4 Al at 2.558, 2 Ru at 2.957, 4 Ru at 2.963", "move_off_the_site_ang": 0.0, "moment_muB": 0.4}}], "relaxation_volume_at_the_reference_from_the_cell's_pressure_r2SCAN_ang3": -3.1, "clean_fault_r2SCAN": {"energy_mJ_per_m2": 610, "expansion_along_the_normal_ang": 0.17, "volume_for_each_site_ang3": 13.37}, "perfect_crystal_r2SCAN": {"space_group": "Pm-3m (221)", "unstrained_cell_to_which_the_indices_refer": {"a_ang": 2.983, "b_ang": 2.983, "c_ang": 2.983, "alpha": 90.0, "beta": 90.0, "gamma": 90.0}, "bulk_modulus_at_fixed_shape_and_sites_GPa": 220}, "structures_r2SCAN": {"about": "The atoms are those nearest the guest, in Å from it, with z along the fault's normal.", "cell_ang": [[0.0, 8.438, 0.0], [-8.95, 0.0, 0.0], [-1.492, 0.559, 23.374]], "at_a_height_of_-0.97_ang": ["Co 0.000 0.000 0.000", "Al -1.490 -2.091 -0.130", "Al 1.491 -2.090 -0.130", "Al -1.472 2.109 -0.139", "Al 1.472 2.110 -0.139", "Ru 1.468 0.493 2.066", "Ru -1.480 0.492 2.066", "Al 1.478 -0.023 -2.197", "Al -1.480 -0.022 -2.196", "Al -0.006 -1.607 2.290", "Ru 2.979 0.001 0.005", "Ru -2.980 0.001 0.005", "Ru -0.001 2.086 -2.173", "Ru -0.001 -2.132 -2.157", "Al -0.007 2.604 2.257", "Al 2.975 -1.615 2.271", "Al -2.987 -1.614 2.271", "Ru 0.001 4.217 0.012", "Ru 2.979 2.078 -2.172", "Ru -2.982 2.077 -2.172", "Ru 2.979 -2.130 -2.171", "Ru -2.981 -2.130 -2.172", "Ru 0.000 -0.021 -4.289", "Al -0.006 0.523 4.318", "Ru 1.482 -3.700 2.111", "Ru -1.495 -3.699 2.112", "Al 2.970 2.603 2.257", "Al -2.982 2.602 2.257"], "at_the_reference": ["Co 0.000 0.000 0.000", "Al -1.472 -0.002 2.080", "Al 1.472 0.002 -2.080", "Al -1.476 0.002 -2.080", "Al 1.476 -0.002 2.080", "Al -1.474 2.090 0.000", "Al -1.474 -2.090 0.000", "Al 1.474 2.090 0.000", "Al 1.474 -2.090 0.000", "Ru -0.003 -2.092 -2.091", "Ru 0.003 2.092 2.091", "Ru -0.003 2.098 -2.091", "Ru 2.963 0.000 0.000", "Ru 0.003 -2.098 2.091", "Ru -2.963 0.000 0.000", "Ru -0.003 0.001 -4.202", "Ru 0.003 -0.001 4.202", "Ru -2.975 2.104 2.102", "Ru 2.975 -2.104 -2.101", "Ru 2.980 2.104 2.101", "Ru -2.980 -2.104 -2.101", "Ru -2.975 -2.111 2.101", "Ru 2.975 2.111 -2.101", "Ru -2.980 2.111 -2.101", "Ru 2.980 -2.111 2.101", "Ru 0.000 -4.219 0.000"]}, "notes_on_the_results": {"doubts": ["The guest's moment differs by over 1 μB between sites, so their energies are of unlike magnetic states.", "In PBEsol the largest moments at the main sites are 0, 0, 0 and 0 μB, unlike r²SCAN's, so its energies are of another magnetic state.", "In RPBE the largest moments at the main sites are 0, 0.27, 0 and 0 μB, unlike r²SCAN's, so its energies are of another magnetic state."]}, "run_times": ["r²SCAN relaxation of the perfect crystal, in the DFT code (2 atoms): 15 s on 8 vCPUs (AMD EPYC).", "a search of a boundary's structures on the learned potential PET-MAD (22 atoms): 35 s on 16 vCPUs (Intel Xeon).", "r²SCAN relaxation of a fault, with single points of it and of the perfect crystal, in the DFT code (22 atoms): 581 s on 16 vCPUs (AMD EPYC).", "a search of a guest's sites and forms on the learned potential PET-MAD (132 atoms): 36 s on 16 vCPUs (AMD EPYC).", "r²SCAN runs of the wide cell without a guest, in the DFT code, 2 runs (132 atoms): 298 to 456 s each on 16 vCPUs (AMD EPYC).", "r²SCAN relaxation and single point of a guest at one site, in the DFT code, 4 runs (132 atoms): 69 to 136 s each on one H200.", "r²SCAN relaxation and single point of a guest at one site, in the DFT code (132 atoms): 2,301 s on 32 vCPUs (AMD EPYC).", "PBEsol search for the perfect crystal's volume, in the DFT code (2 atoms): 6 s on 8 vCPUs (AMD EPYC).", "PBEsol single points on r²SCAN's structures, in the DFT code (132 atoms): 577 s on 16 vCPUs (AMD EPYC).", "PBEsol single points on r²SCAN's structures, in the DFT code (132 atoms): 39 s on one H200.", "PBEsol single points on r²SCAN's structures, in the DFT code, 2 runs (132 atoms): 550 to 556 s each on 32 vCPUs (AMD EPYC).", "RPBE search for the perfect crystal's volume, in the DFT code (2 atoms): 9 s on 8 vCPUs (AMD EPYC).", "RPBE single points on r²SCAN's structures, in the DFT code (132 atoms): 691 s on 16 vCPUs (AMD EPYC).", "RPBE single points on r²SCAN's structures, in the DFT code, 3 runs (132 atoms): 512 to 838 s each on 32 vCPUs (AMD EPYC, Intel Xeon)."]}